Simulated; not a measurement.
{"formula": "BaAsF5", "space_group": "Pbcm", "property": "elastic stiffness", "method": {"name": "r²SCAN, from the stresses under strains of about 1% with the atoms relaxed, at 0 K", "program": "dft", "known_error": "In our tests of r²SCAN on semiconductors and insulators without moments, the bulk modulus was typically 6% from the measured one (167 crystals), and the shear modulus 4%, mostly too high (57)."}, "notes": ["The constants are the independent ones, in Voigt's notation, with x along a and y in the plane of a and b.", "The first three moduli are a polycrystal's, as Hill's means of Reuss's and Voigt's bounds, and they give the sound speeds and the Debye temperature. The hydrostatic bulk modulus is a single crystal's, in the limit of zero pressure. The minimum conductivity is Cahill's estimate of what vibrations alone would carry in the same solid fully disordered, at high temperature, and isn't the crystal's.", "An elastically stable crystal can still have unstable vibrations.", "The remaining notes are on the crystal's structure and ground state.", "The gap of a halide in r²SCAN is typically 25 to 35% too narrow, by our tests."], "values": {"bulk_modulus_GPa": 26.4, "shear_modulus_GPa": 17.1, "young_modulus_GPa": 42.2, "poisson_ratio": 0.23, "elastically_stable": true, "elastic_constants_GPa": {"C11": 45.7, "C12": 14.2, "C13": 19.8, "C22": 40.2, "C23": 15.1, "C33": 57.7, "C44": 27.7, "C55": 24.6, "C66": 8.9}, "density_g_per_cm3": 4.3, "hydrostatic_bulk_modulus_GPa": 26.0, "bulk_modulus_bounds_GPa": [26.0, 26.9], "shear_modulus_bounds_GPa": [15.7, 18.5], "universal_anisotropy_index": 0.94, "bulk_over_shear_modulus": 1.54, "young_moduli_along_x_y_z_GPa": [36.7, 34.2, 46.9], "linear_compressibilities_along_x_y_z_per_TPa": [12.9, 17.2, 8.41], "longitudinal_sound_speed_km_per_s": 3.38, "transverse_sound_speed_km_per_s": 1.99, "mean_sound_speed_km_per_s": 2.21, "debye_temperature_K": 256, "minimum_lattice_thermal_conductivity_W_per_m_K": 0.62}, "structure": {"cell": {"a": 4.672, "b": 9.219, "c": 11.017}, "sites": [["Ba", "4c", -0.016, 0.25, 0], ["As", "4d", 0.3785, 0.5636, 0.25], ["F", "4d", 0.1123, 0.7053, 0.25], ["F", "8e", 0.1223, 0.011, 0.6214], ["F", "8e", 0.4678, 0.1877, 0.12]], "relaxed_in": "r²SCAN", "starting_structure": "a guess, made by putting other elements into another crystal's structure, and relaxing or resizing it with learned potentials"}, "ground_state": {"method": "r²SCAN", "program": "dft", "energy_above_hull_meV_per_atom": 0, "magnetic_order": "none"}, "run_times": {"this_property": ["r²SCAN relaxation in a fixed cell for the elastic constants, 7 runs (28 atoms, 40 k-points): from 13 s (2 steps) to 34 s (8 steps) on 16 vCPUs (AMD EPYC), summing to 3.1 min."]}}